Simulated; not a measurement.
{"material": "F-43m ZnSe(110) on Pnma NdRhO₃(001)", "family": "junctions of semiconductors and insulators", "design": {"substrate": "NdRhO3", "film": "ZnSe", "fit": 1}, "method": "One abrupt interface between two stoichiometric slabs in vacuum, at 0 K, with the film strained to the substrate. Indices are on the axes of each space group's standard setting. Each crystal was relaxed beforehand in r²SCAN+rVV10 in VASP. The learned potential PET-MAD ranked its faces and endings, and with D3 chose the arrangement, and but for magnetic metals and some other magnets set the film's thinning and inner displacements and each slab's far face, which DFT holds as they are. r²SCAN+rVV10 in our DFT code (PAW, 480 eV, dipole correction) relaxed up to 6 Å on each side of the interface, and the same atoms of each slab alone, for up to three pairs of endings. The values are those of the pair with the highest work of separation less the cost of its two cuts, which is the potential's less what the bare slabs gain in DFT. Band edges are those of the unstrained bulk crystals in HSE06, plus any spin–orbit shift from r²SCAN in VASP, lined up by the atoms' potentials in each slab's middle, and followed to the interface along any field there.", "check_against_measurements": {"summary": "The valence offsets were compared with published measurements on 103 pairs, whatever face was measured, and the conduction offsets on 40, many of them derived from measured gaps. They were 0.91 and 0.93 eV off (root mean square). Half of the valence offsets were within 0.38 eV, but 19 missed by over 1 eV, and the worst by 3.9 eV. Sorted afterwards, those with a face that is said to be made neutral by a partly filled plane, or with a warning of a field, did no better than predicting no change, and those with a gap of over 6 eV were about 1.2 eV off. The work and the dipole are unchecked. About a fifth of the library was added after this comparison: most of its magnets, ordered alloys and semimetals, every crystal of over 24 atoms, and those with Pr, Nd or a noble gas.", "properties": {"valence offset": {"bar": "missed, with a mean error in a change of 0.92 eV, against a bar of 0.35 and 1.76 for predicting no change", "least_change_taken_as_resolved": "0.95 eV"}, "conduction offset": {"bar": "missed, with a mean error in a change of 0.70 eV, against a bar of 0.35 and 1.42 for predicting no change", "least_change_taken_as_resolved": "0.95 eV"}}}, "known_limit": "Our DFT code often warns that a k-mesh, which is shifted off Γ, lacks the crystal's symmetry. For 107 bulk crystals with that warning, the HSE06 gaps were within 0.1 eV of VASP's. Its effect on the slabs is untested.", "warnings": ["The 4f electrons of Nd are held in the core, as for a trivalent atom, by pslibrary's PAW files with an added f projector that was set by agreement with VASP.", "In real NdRhO₃, 4f levels can lie inside this gap, which may then be narrower, and neither code has them.", "Nothing tests how far the two crystals would react in time, or whether this interface could be grown. Other faces, endings or oxygen contents can give very different values."], "caution": "Some of these results are doubtful; see the notes after them.", "substrate": {"formula": "NdRhO3", "space_group": "Pnma", "lattice_lengths_A": [5.823, 7.769, 5.342], "face": "(001)", "cells_in_the_ending": 1, "outer_planes_before_relaxing": "O₂, O at 0.4 Å, Nd₂Rh₂ at 1.0 Å, O at 1.6 Å", "on_the_relaxed_bare_face": "each element's outermost atom lies at a depth of 0.0 Å for O, 0.7 Å for Nd and 1.0 Å for Rh", "hse06_gap_eV": 2.26, "r2scan_rvv10_gap_without_spin_orbit_coupling_eV": 0.92, "spin_orbit_coupling_included": true, "bare_ionisation_energy_eV": 5.75, "bare_electron_affinity_eV": 3.49}, "film": {"formula": "ZnSe", "space_group": "F-43m", "lattice_lengths_A": [5.645, 5.645, 5.645], "face": "(110)", "cells_in_the_ending": 1, "outer_planes_before_relaxing": "ZnSe, ZnSe at 2.0 Å", "on_the_relaxed_bare_face": "each element's outermost atom lies at a depth of 0.0 Å for Se and 0.7 Å for Zn", "note": "The lattice lengths are the unstrained crystal's, and the bare levels the strained film's.", "hse06_gap_eV": 2.34, "r2scan_rvv10_gap_without_spin_orbit_coupling_eV": 1.87, "spin_orbit_coupling_included": true, "bare_ionisation_energy_eV": 6.17, "bare_electron_affinity_eV": 3.83}, "fit": "2 cells of ZnSe(110) on 1 of NdRhO₃(001), with [001] along [100], in 45.2 Å² and 130 atoms; the film is strained by +3.2% and −2.7% in the plane and −0.7% along its normal", "values": {"valence_offset_eV": -0.08, "conduction_offset_eV": -0.01, "work_of_separation_J_per_m2": 1.68, "shortest_distance_across_A": 1.97, "interface_dipole_eV": 0.34, "alignment": "between types I and II, as the two conduction edges are nearly level"}, "standard_errors": {}, "definitions": {"valence_offset_eV": "The film's valence edge less the substrate's.", "conduction_offset_eV": "The film's conduction edge less the substrate's.", "work_of_separation_J_per_m2": "The energy to part the interface into two relaxed slabs, with the film still strained.", "shortest_distance_across_A": "The shortest distance between an atom of the substrate and one of the film.", "interface_dipole_eV": "How far joining raises the film's levels against the substrate's, from where a common vacuum level puts them."}, "search": ["the learned potential PET-MAD, with D3's dispersion, relaxed 32 placings, and has a work of separation of 1.61 J/m² for this one", "NdRhO₃ ends, before relaxing and in one cell of its face, in O₂, O at 0.4 Å, Nd₂Rh₂ at 1.0 Å, O at 1.6 Å", "ZnSe ends, before relaxing and in one cell of its face, in ZnSe, ZnSe at 2.0 Å", "the potential has no spin, and was given La in place of Nd"], "other_endings": [], "bonding": "shortest distance across 1.97 Å (Zn–O, the film's atom first); contacts within 1.17 times their covalent radii and 0.7 Å of both atoms' shortest: Zn–O 6.6 per nm² at 1.97–2.06 Å, Se–Rh 4.4 per nm² at 2.57 Å, Se–Nd 4.4 per nm² at 3.24 Å", "structure": {"cell_A": [[5.823, 0.0, 0.0], [0.0, 7.769, 0.0], [0.0, 0.0, 56.0]], "symbols": "O O O Nd Rh Rh Nd O O O O O O Nd Rh Rh Nd O O O O O O Nd Rh Rh Nd O O O O O O Nd Rh Rh Nd O O O O O O Nd Rh Rh Nd O O O O O O Nd Rh Rh Nd O O O O O O Nd Rh Rh Nd O O O O O O Nd Rh Rh Nd O O O O O O Nd Rh Rh Nd O O O Zn Se Zn Se Zn Se Zn Se Zn Se Zn Se Zn Se Zn Se Zn Se Zn Se Zn Se Zn Se Zn Se Zn Se Zn Se Zn Se Zn Se Zn Se Zn Se Zn Se", "substrate_atoms": 90, "positions_from_the_learned_potential_A": [[1.85, 3.72, 6.64], [1.85, 0.17, 6.64], [0.11, 5.83, 7.15], [3.1, 1.95, 7.39], [0.15, 7.76, 7.66], [0.15, 3.9, 7.66], [2.55, 5.83, 7.47], [5.56, 1.94, 7.84], [4.07, 4.23, 8.55], [4.07, 7.43, 8.55], [1.17, 4.27, 9.34], [1.19, 7.37, 9.33], [2.72, 1.94, 9.68], [5.37, 5.83, 10.12], [2.93, 0.0, 10.26], [2.93, 3.88, 10.26], [0.37, 1.94, 10.3], [3.08, 5.83, 10.84], [4.7, 3.51, 11.28], [4.71, 0.37, 11.27], [1.77, 3.48, 11.99], [1.77, 0.41, 11.99], [0.19, 5.83, 12.39], [3.36, 1.94, 12.84], [0.0, 0.0, 12.98], [0.0, 3.88, 12.98], [2.47, 5.83, 13.11], [5.63, 1.94, 13.56], [4.05, 4.29, 13.96], [4.05, 7.36, 13.96], [1.14, 4.29, 14.66], [1.14, 7.36, 14.66], [2.72, 1.94, 15.06], [5.38, 5.83, 15.51], [2.91, 0.0, 15.65], [2.91, 3.88, 15.65], [0.45, 1.94, 15.78], [3.11, 5.83, 16.23], [4.68, 3.48, 16.63], [4.68, 0.41, 16.63], [1.77, 3.48, 17.33], [1.77, 0.41, 17.33], [0.19, 5.83, 17.73], [3.36, 1.94, 18.18], [0.0, 0.0, 18.32], [0.0, 3.88, 18.32], [2.47, 5.83, 18.45], [5.63, 1.94, 18.9], [4.05, 4.29, 19.3], [4.05, 7.36, 19.3], [1.14, 4.29, 20.0], [1.14, 7.36, 20.0], [2.72, 1.94, 20.4], [5.38, 5.83, 20.85], [2.91, 0.0, 20.99], [2.91, 3.88, 20.99], [0.45, 1.94, 21.12], [3.11, 5.83, 21.58], [4.68, 3.48, 21.98], [4.68, 0.41, 21.98], [1.77, 3.48, 22.67], [1.77, 0.41, 22.67], [0.19, 5.83, 23.07], [3.36, 1.94, 23.53], [0.0, 0.0, 23.66], [0.0, 3.88, 23.66], [2.47, 5.83, 23.79], [5.63, 1.94, 24.25], [4.06, 4.27, 24.71], [4.06, 7.38, 24.71], [1.13, 4.24, 25.37], [1.13, 7.41, 25.37], [2.72, 1.94, 25.8], [5.41, 5.83, 26.27], [2.91, 0.03, 26.4], [2.91, 3.85, 26.4], [0.38, 1.94, 26.54], [3.07, 5.83, 26.93], [4.62, 3.47, 27.46], [4.64, 0.4, 27.44], [1.8, 3.47, 28.11], [1.8, 0.41, 28.12], [0.23, 5.83, 28.55], [3.16, 1.95, 29.31], [5.77, 7.75, 29.13], [5.78, 3.9, 29.13], [2.57, 5.83, 29.16], [5.46, 1.94, 29.68], [4.12, 4.3, 30.17], [4.1, 7.37, 30.16], [2.91, 3.86, 48.71], [4.09, 5.8, 49.36], [5.4, 1.92, 47.32], [1.06, 3.86, 47.21], [2.51, 3.86, 45.23], [3.99, 1.91, 45.27], [5.41, 1.91, 43.28], [1.06, 3.85, 43.28], [2.5, 3.85, 41.29], [3.98, 1.91, 41.29], [5.41, 1.91, 39.31], [1.06, 3.85, 39.31], [2.5, 3.85, 37.33], [3.98, 1.91, 37.33], [5.38, 1.92, 35.34], [1.06, 3.83, 35.34], [2.56, 3.88, 33.42], [3.97, 1.92, 33.32], [5.73, 1.92, 31.64], [1.08, 4.02, 31.46], [2.91, 7.74, 48.71], [4.09, 1.92, 49.36], [5.4, 5.8, 47.32], [1.06, 7.74, 47.21], [2.51, 7.74, 45.23], [3.99, 5.8, 45.27], [5.41, 5.79, 43.28], [1.06, 7.74, 43.28], [2.5, 7.74, 41.29], [3.98, 5.79, 41.29], [5.41, 5.79, 39.31], [1.06, 7.74, 39.31], [2.5, 7.74, 37.33], [3.98, 5.79, 37.33], [5.46, 5.8, 35.39], [1.06, 7.77, 35.35], [2.55, 7.73, 33.42], [3.95, 5.8, 33.48], [4.9, 5.83, 31.28], [1.06, 7.57, 31.46]], "relaxed_positions_A": [[1.85, 3.72, 6.64], [1.85, 0.17, 6.64], [0.11, 5.83, 7.15], [3.1, 1.95, 7.39], [0.15, 7.76, 7.66], [0.15, 3.9, 7.66], [2.55, 5.83, 7.47], [5.56, 1.94, 7.84], [4.07, 4.23, 8.55], [4.07, 7.43, 8.55], [1.17, 4.27, 9.34], [1.19, 7.37, 9.33], [2.72, 1.94, 9.68], [5.37, 5.83, 10.12], [2.93, 0.0, 10.26], [2.93, 3.88, 10.26], [0.37, 1.94, 10.3], [3.08, 5.83, 10.84], [4.7, 3.51, 11.28], [4.71, 0.37, 11.27], [1.77, 3.48, 11.99], [1.77, 0.41, 11.99], [0.19, 5.83, 12.39], [3.36, 1.94, 12.84], [0.0, 0.0, 12.98], [0.0, 3.88, 12.98], [2.47, 5.83, 13.11], [5.63, 1.94, 13.56], [4.05, 4.29, 13.96], [4.05, 7.36, 13.96], [1.14, 4.29, 14.66], [1.14, 7.36, 14.66], [2.72, 1.94, 15.06], [5.38, 5.83, 15.51], [2.91, 0.0, 15.65], [2.91, 3.88, 15.65], [0.45, 1.94, 15.78], [3.11, 5.83, 16.23], [4.68, 3.48, 16.63], [4.68, 0.41, 16.63], [1.77, 3.48, 17.33], [1.77, 0.41, 17.33], [0.19, 5.83, 17.73], [3.36, 1.94, 18.18], [0.0, 0.0, 18.32], [0.0, 3.88, 18.32], [2.47, 5.83, 18.45], [5.63, 1.94, 18.9], [4.05, 4.29, 19.3], [4.05, 7.36, 19.3], [1.14, 4.29, 20.0], [1.14, 7.36, 20.0], [2.72, 1.94, 20.4], [5.38, 5.83, 20.85], [2.91, 0.0, 20.99], [2.91, 3.88, 20.99], [0.45, 1.94, 21.12], [3.11, 5.83, 21.58], [4.68, 3.48, 21.98], [4.68, 0.41, 21.98], [1.77, 3.48, 22.67], [1.77, 0.41, 22.67], [0.19, 5.83, 23.07], [3.36, 1.94, 23.53], [0.0, 0.0, 23.66], [0.0, 3.88, 23.66], [2.47, 5.83, 23.79], [5.63, 1.94, 24.25], [4.05, 4.28, 24.65], [4.05, 7.37, 24.65], [1.14, 4.27, 25.35], [1.14, 7.38, 25.35], [2.71, 1.94, 25.74], [5.39, 5.83, 26.17], [2.92, 0.02, 26.34], [2.92, 3.86, 26.34], [0.43, 1.94, 26.49], [3.12, 5.82, 26.88], [4.66, 3.47, 27.33], [4.67, 0.4, 27.33], [1.79, 3.46, 28.04], [1.79, 0.42, 28.04], [0.23, 5.82, 28.39], [3.19, 1.94, 29.15], [5.76, 7.74, 29.01], [5.77, 3.91, 29.01], [2.52, 5.82, 29.05], [5.44, 1.94, 29.56], [4.06, 4.29, 30.01], [4.06, 7.35, 30.01], [2.9, 3.87, 48.6], [4.07, 5.81, 49.25], [5.38, 1.93, 47.21], [1.04, 3.87, 47.1], [2.5, 3.87, 45.12], [3.98, 1.93, 45.16], [5.4, 1.92, 43.17], [1.05, 3.86, 43.16], [2.49, 3.86, 41.18], [3.96, 1.92, 41.18], [5.4, 1.92, 39.2], [1.05, 3.86, 39.2], [2.49, 3.86, 37.22], [3.96, 1.92, 37.22], [5.36, 1.92, 35.22], [1.05, 3.84, 35.23], [2.54, 3.9, 33.29], [3.95, 1.93, 33.2], [5.72, 1.93, 31.51], [1.05, 4.05, 31.33], [2.9, 7.76, 48.6], [4.07, 1.93, 49.25], [5.38, 5.82, 47.21], [1.04, 7.76, 47.1], [2.5, 7.75, 45.12], [3.98, 5.81, 45.16], [5.4, 5.81, 43.17], [1.05, 7.75, 43.16], [2.49, 7.75, 41.18], [3.96, 5.81, 41.18], [5.4, 5.81, 39.2], [1.05, 7.75, 39.2], [2.49, 7.75, 37.22], [3.96, 5.81, 37.22], [5.46, 5.81, 35.28], [1.05, 7.78, 35.23], [2.54, 7.72, 33.29], [3.96, 5.81, 33.37], [4.87, 5.82, 31.12], [1.04, 7.58, 31.33]], "largest_force_eV_per_A": 0.033}, "notes_on_the_results": {"warnings": ["Alone, the slab of NdRhO₃ has states deep in its gap, as a face that isn't fully reconstructed does. Its bare levels, the dipole and the work may therefore be far from a real surface's, and so may the line-up where the crystals hardly bond."]}, "run_times": ["structure search with the learned potential PET-MAD and D3 (130 atoms): 205 s on 16 vCPUs (AMD EPYC).", "r²SCAN+rVV10 potentials and edges of a bulk crystal in our DFT code, 2 runs (2 to 20 atoms): 5 to 7 s each on 16 vCPUs (AMD EPYC, Intel Xeon).", "HSE06 band edges of a bulk crystal in our DFT code (20 atoms): 101 s on 60 vCPUs (Intel Xeon).", "HSE06 band edges of a bulk crystal in our DFT code (2 atoms): 6 s on 16 vCPUs (AMD EPYC).", "r²SCAN+rVV10 relaxation of a slab in our DFT code, 3 runs (40 to 130 atoms): 47 to 731 s each on 16 vCPUs (Intel Xeon).", "r²SCAN+rVV10 single point of a slab in our DFT code, 3 runs (40 to 130 atoms): 98 to 474 s each on 16 vCPUs (Intel Xeon)."]}